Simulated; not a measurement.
{"material": "F-43m YNiBi(110) on Fm-3m Mg₂Si(110)", "family": "junctions of semiconductors and insulators", "design": {"substrate": "Mg2Si", "film": "YNiBi", "fit": 1}, "method": "One abrupt interface between two stoichiometric slabs in vacuum, at 0 K, with the film strained to the substrate. Each crystal was relaxed beforehand in r²SCAN+rVV10 in VASP. The learned potential PET-MAD ranked its faces and endings, and with D3 chose the arrangement, and but for a ferromagnet set the film's thinning and inner displacements and each slab's far face, which DFT holds as they are. r²SCAN+rVV10 in our DFT code (PAW, 480 eV, dipole correction) relaxed up to 6 Å on each side of the interface, and the same atoms of each slab alone, for up to three pairs of endings. The values are those of the pair with the highest work of separation less what its two cuts cost in the potential. Band edges are those of the unstrained bulk crystals in HSE06, plus any spin–orbit shift from r²SCAN in VASP, lined up by the atoms' potentials in each slab's middle, and followed to the interface along any field there.", "check_against_measurements": {"summary": "The valence offsets were compared with published measurements on 103 pairs, whatever face was measured, and the conduction offsets on 40, many of them derived from measured gaps. They were 0.91 and 0.93 eV off (root mean square). Half of the valence offsets were within 0.38 eV, but 19 missed by over 1 eV, and the worst by 3.9 eV. Sorted afterwards, those with a face that is said to be made neutral by a partly filled plane, or with a warning of a field, did no better than predicting no change, and those with a gap of over 6 eV were about 1.2 eV off. The work and the dipole are unchecked. About a fifth of the library was added after this comparison: most of its magnets, ordered alloys and semimetals, every crystal of over 24 atoms, and those with Pr, Nd or a noble gas.", "properties": {"valence offset": {"bar": "missed, with a mean error in a change of 0.92 eV, against a bar of 0.35 and 1.76 for predicting no change", "least_change_taken_as_resolved": "0.95 eV"}, "conduction offset": {"bar": "missed, with a mean error in a change of 0.70 eV, against a bar of 0.35 and 1.42 for predicting no change", "least_change_taken_as_resolved": "0.95 eV"}}}, "known_limit": "Our DFT code often warns that a k-mesh, which is shifted off Γ, lacks the crystal's symmetry. For 107 bulk crystals with that warning, the HSE06 gaps were within 0.1 eV of VASP's. Its effect on the slabs is untested.", "warnings": ["Spin–orbit coupling may close or invert YNiBi's gap, which these edges don't allow for, so they may be out by a few tenths of an eV.", "Nothing tests whether the two crystals would react, or whether this interface could be grown. Other faces, endings or oxygen contents can give very different values."], "caution": "Some of these results are doubtful; see the notes after them.", "substrate": {"formula": "Mg2Si", "space_group": "Fm-3m", "lattice_lengths_A": [6.322, 6.322, 6.322], "face": "(110)", "cells_in_the_ending": 1, "outer_planes_before_relaxing": "Mg₂Si, Mg₂Si at 2.2 Å", "hse06_gap_eV": 0.54, "spin_orbit_coupling_included": false, "bare_ionisation_energy_eV": 4.21, "bare_electron_affinity_eV": 3.67}, "film": {"formula": "YNiBi", "space_group": "F-43m", "lattice_lengths_A": [6.427, 6.427, 6.427], "face": "(110)", "cells_in_the_ending": 1, "outer_planes_before_relaxing": "YNiBi, YNiBi at 2.3 Å", "hse06_gap_eV": 0.22, "spin_orbit_coupling_included": true, "bare_ionisation_energy_eV": 3.67, "bare_electron_affinity_eV": 3.45}, "fit": "1 cell of YNiBi(110) on 1 of Mg₂Si(110), with [1-10] along [1-10], in 28.3 Å² and 60 atoms; the film is strained by −1.6% and −1.6% in the plane and +1.2% along its normal", "values": {"valence_offset_eV": 0.6, "conduction_offset_eV": 0.28, "work_of_separation_J_per_m2": 1.85, "shortest_distance_across_A": 2.3, "interface_dipole_eV": 0.06, "alignment": "a broken gap (type III), with the lower conduction edge in Mg₂Si and the higher valence edge in YNiBi"}, "standard_errors": {"valence_offset_eV": 0.2, "conduction_offset_eV": 0.2}, "definitions": {"valence_offset_eV": "The film's valence edge less the substrate's.", "conduction_offset_eV": "The film's conduction edge less the substrate's.", "work_of_separation_J_per_m2": "The energy to part the interface into two relaxed slabs, with the film still strained.", "shortest_distance_across_A": "The shortest distance between an atom of the substrate and one of the film.", "interface_dipole_eV": "How far joining raises the film's levels against the substrate's, from where a common vacuum level puts them.", "standard_errors": "Rough allowances for tied endings, a field in a slab or charge in r²SCAN's bands. They aren't statistical, and leave out the method's own error."}, "search": ["the learned potential PET-MAD, with D3's dispersion, relaxed 32 placings, and has a work of separation of 1.99 J/m² for this one", "Mg₂Si ends, before relaxing and in one cell of its face, in Mg₂Si, Mg₂Si at 2.2 Å", "YNiBi ends, before relaxing and in one cell of its face, in YNiBi, YNiBi at 2.3 Å"], "other_endings": [], "bonding": "shortest distance across 2.30 Å (Ni–Si, the film's atom first); contacts within 1.17 times their covalent radii and 0.7 Å of both atoms' shortest: Ni–Si 3.5 per nm² at 2.30 Å, Bi–Mg 7.1 per nm² at 2.94–2.97 Å, Ni–Mg 7.1 per nm² at 2.94–2.96 Å, Y–Mg 7.1 per nm² at 3.10 Å", "structure": {"cell_A": [[4.47, 0.0, 0.0], [0.0, 6.322, 0.0], [0.0, 0.0, 57.6]], "symbols": "Mg Mg Si Mg Mg Si Mg Mg Si Mg Mg Si Mg Mg Si Mg Mg Si Mg Mg Si Mg Mg Si Mg Mg Si Mg Mg Si Y Ni Bi Y Ni Bi Y Ni Bi Y Ni Bi Y Ni Bi Y Ni Bi Y Ni Bi Y Ni Bi Y Ni Bi Y Ni Bi", "substrate_atoms": 30, "positions_from_the_learned_potential_A": [[4.47, 4.61, 7.24], [4.47, 1.7, 7.24], [2.23, 3.16, 7.12], [2.24, 1.61, 9.36], [2.24, 4.72, 9.36], [0.0, 0.0, 9.34], [0.0, 4.74, 11.61], [0.0, 1.58, 11.61], [2.24, 3.16, 11.61], [2.24, 1.58, 13.85], [2.24, 4.74, 13.85], [0.0, 0.0, 13.85], [0.0, 4.74, 16.08], [0.0, 1.58, 16.08], [2.24, 3.16, 16.08], [2.24, 1.58, 18.32], [2.24, 4.74, 18.32], [0.0, 0.0, 18.32], [0.0, 4.74, 20.55], [0.0, 1.58, 20.55], [2.24, 3.16, 20.55], [2.23, 1.57, 22.76], [2.23, 4.75, 22.75], [4.47, 0.0, 22.78], [4.47, 4.77, 25.01], [4.47, 1.56, 25.03], [2.23, 3.16, 24.95], [2.23, 1.55, 27.09], [2.23, 4.68, 27.08], [4.47, 6.28, 27.42], [0.01, 2.91, 50.31], [2.25, 4.57, 50.15], [0.02, 6.06, 50.48], [2.25, 6.07, 48.06], [0.02, 1.34, 48.07], [2.25, 2.91, 48.03], [0.02, 2.91, 45.74], [2.25, 4.5, 45.74], [0.02, 6.08, 45.74], [2.25, 6.07, 43.44], [0.02, 1.34, 43.44], [2.25, 2.92, 43.44], [0.02, 2.91, 41.14], [2.25, 4.5, 41.14], [0.02, 6.08, 41.14], [2.25, 6.07, 38.84], [0.02, 1.34, 38.84], [2.25, 2.92, 38.84], [0.02, 2.91, 36.54], [2.25, 4.5, 36.54], [0.02, 6.08, 36.54], [2.25, 6.06, 34.27], [0.02, 1.35, 34.24], [2.25, 2.91, 34.22], [0.01, 2.84, 31.85], [2.25, 4.5, 31.97], [0.02, 6.04, 32.02], [2.25, 6.28, 29.76], [0.01, 1.59, 29.02], [2.24, 3.11, 29.59]], "relaxed_positions_A": [[4.47, 4.61, 7.24], [4.47, 1.7, 7.24], [2.23, 3.16, 7.12], [2.24, 1.61, 9.36], [2.24, 4.72, 9.36], [0.0, 0.0, 9.34], [0.0, 4.74, 11.61], [0.0, 1.58, 11.61], [2.24, 3.16, 11.61], [2.24, 1.58, 13.85], [2.24, 4.74, 13.85], [0.0, 0.0, 13.85], [0.0, 4.74, 16.08], [0.0, 1.58, 16.08], [2.24, 3.16, 16.08], [2.24, 1.58, 18.32], [2.24, 4.74, 18.32], [0.0, 0.0, 18.32], [0.0, 4.74, 20.55], [0.0, 1.58, 20.55], [2.24, 3.16, 20.55], [2.23, 1.57, 22.77], [2.23, 4.75, 22.77], [4.47, 0.0, 22.78], [4.47, 4.78, 25.04], [4.47, 1.57, 25.05], [2.23, 3.16, 24.97], [2.23, 1.55, 27.13], [2.23, 4.69, 27.11], [4.47, 6.31, 27.43], [0.01, 2.87, 50.34], [2.25, 4.54, 50.18], [0.02, 6.02, 50.51], [2.25, 6.03, 48.09], [0.01, 1.3, 48.1], [2.25, 2.87, 48.06], [0.01, 2.87, 45.77], [2.25, 4.46, 45.77], [0.01, 6.05, 45.77], [2.25, 6.03, 43.47], [0.01, 1.3, 43.47], [2.25, 2.88, 43.47], [0.01, 2.87, 41.17], [2.25, 4.46, 41.17], [0.01, 6.05, 41.17], [2.25, 6.03, 38.87], [0.01, 1.3, 38.87], [2.25, 2.88, 38.87], [0.01, 2.87, 36.57], [2.25, 4.46, 36.57], [0.01, 6.05, 36.57], [2.25, 6.04, 34.3], [0.01, 1.32, 34.26], [2.25, 2.89, 34.25], [0.01, 2.83, 31.89], [2.25, 4.49, 31.99], [0.01, 6.02, 32.04], [2.25, 6.27, 29.78], [0.01, 1.62, 29.05], [2.25, 3.11, 29.62]], "largest_force_eV_per_A": 0.02}, "notes_on_the_results": {"warnings": ["In r²SCAN's narrower gaps the two crystals' bands overlap, so charge that passes between them may make the offsets too small."]}, "run_times": ["structure search with the learned potential PET-MAD and D3 (60 atoms): 85 s on 16 vCPUs (AMD EPYC).", "r²SCAN+rVV10 potentials and edges of a bulk crystal in our DFT code, 2 runs (3 atoms): 5 to 10 s each on 16 vCPUs (AMD EPYC).", "HSE06 band edges of a bulk crystal in our DFT code, 2 runs (3 atoms): 7 to 12 s each on 16 vCPUs (AMD EPYC).", "r²SCAN+rVV10 relaxation of a slab in our DFT code, 3 runs (30 to 60 atoms): 22 to 159 s each on 16 vCPUs (AMD EPYC, Intel Xeon).", "r²SCAN+rVV10 single point of a slab in our DFT code, 3 runs (30 to 60 atoms): 17 to 119 s each on 16 vCPUs (AMD EPYC, Intel Xeon)."]}